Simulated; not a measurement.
{"material": "P6/mmm NbAu₂(10-10) on P3₁21 Te(10-10)", "family": "metals on semiconductors and insulators", "design": {"substrate": "Te", "film": "NbAu2", "fit": 1}, "method": "One abrupt interface between two stoichiometric slabs in vacuum, at 0 K, with the film strained to the substrate. Indices are on the axes of each space group's standard setting. Each crystal was relaxed beforehand in r²SCAN+rVV10 in VASP. The learned potential PET-MAD ranked its faces and endings, and with D3 chose the arrangement, and but for magnetic metals and some other magnets set the film's thinning and inner displacements and each slab's far face, which DFT holds as they are. r²SCAN+rVV10 in our DFT code (PAW, 480 eV, dipole correction) relaxed up to 6 Å on each side of the interface, and the same atoms of each slab alone, for up to three pairs of endings. The values are those of the pair with the highest work of separation less the cost of its two cuts, which is the potential's less what the bare slabs gain in DFT. Band edges are those of the unstrained bulk crystals in HSE06, plus any spin–orbit shift from r²SCAN in VASP, lined up by the atoms' potentials in each slab's middle, and followed to the interface along any field there.", "check_against_measurements": {"summary": "The barriers were compared with published measurements on 249 pairs, whatever face was measured and with a pair's two barriers related by its measured gap, and were 0.45 eV off for electrons and 0.53 for holes (root mean square), with the largest misses on wide gaps. Their differences between two substrates under one metal beat predicting none, though for electrons only narrowly without the gaps of over 5 eV, but those between two metals on one substrate didn't: they were 0.44 eV off against 0.38, though 70% of those measured at 0.2 eV or more had the right sign. The works were compared with those of 62 pairs, mostly from liquid drops on ceramics or glass and then raised by 28% (the median by which the solid metals' calculated surface energies exceed their liquids' measured surface tensions), and were 0.76 J/m² too high on average, most of all on nitrides, SiC and diamond, and their differences were worse than predicting none (1.04 against 0.54 J/m²). The dipole is unchecked. Where two metals' barriers were calculated to differ by 0.65 eV or more, the measured difference was typically a third of that, so a ranking of metals is the calculation's, and may not hold in real contacts. The 25 electron barriers that were calculated at 0.6 eV or less, with 1.5 eV or more for holes, were 0.5 eV too low on average. About a fifth of the library was added after this comparison: most of its magnets, ordered alloys and semimetals, every crystal of over 24 atoms, and those with Pr, Nd or a noble gas. Eleven electron barriers with those metals, seven of them Cr's, were then 0.77 eV off, or 0.43 without Cr on BN, which was 2.2 eV too low. Three more were stopped unfinished.", "properties": {"electron barrier": {"bar": "missed, with an error in a change of substrate of 0.63 eV, against a bar of 0.40 and 1.31 for predicting no change", "least_change_taken_as_resolved": "0.65 eV"}, "hole barrier": {"bar": "missed, with an error in a change of substrate of 0.80 eV, against a bar of 0.40 and 1.71 for predicting no change", "least_change_taken_as_resolved": "0.8 eV"}}, "failed": {"a barrier's change between two metals on one substrate": "an error of 0.44 eV, against a bar of 0.40 and 0.38 for predicting no change", "work of separation": "an error in a change of 1.04 J/m², against a bar of 0.45 and 0.54 for predicting no change"}}, "known_limit": "Against measurements of liquid metals on crystals with a gap, this method's works of separation did worse than predicting no change. They are those of ideal, clean faces, and can be many times the measured ones, above all on diamond, SiC and nitrides.", "warnings": ["Nothing tests how far the two crystals would react in time, or whether this interface could be grown. Other faces, endings or oxygen contents can give very different values."], "caution": "Some of these results are doubtful; see the notes after them.", "substrate": {"formula": "Te", "space_group": "P3_121", "lattice_lengths_A": [4.467, 4.467, 5.95], "face": "(10-10)", "cells_in_the_ending": 1, "outer_planes_before_relaxing": "Te, Te at 1.0 Å, Te at 2.1 Å", "hse06_gap_eV": 0.41, "r2scan_rvv10_gap_without_spin_orbit_coupling_eV": 0.34, "spin_orbit_coupling_included": true, "bare_ionisation_energy_eV": 4.7, "bare_electron_affinity_eV": 4.29}, "film": {"formula": "NbAu2", "space_group": "P6/mmm", "lattice_lengths_A": [4.65, 4.65, 2.733], "face": "(10-10)", "cells_in_the_ending": 1, "outer_planes_before_relaxing": "Nb, Au at 1.3 Å, Au at 2.7 Å", "on_the_relaxed_bare_face": "each element's outermost atom lies at a depth of 0.0 Å for Nb and 0.8 Å for Au", "note": "The lattice lengths are the unstrained crystal's, and the bare levels the strained film's.", "bare_work_function_eV": 4.1}, "fit": "10 cells of NbAu₂(10-10) on 5 of Te(10-10), with [1-21-6] along [1-21-3], in 132.9 Å² and 180 atoms; the film is strained by +4.8% and −0.2% in the plane and −1.6% along its normal", "values": {"electron_barrier_eV": 0.23, "hole_barrier_eV": 0.18, "work_of_separation_J_per_m2": 2.71, "shortest_distance_across_A": 2.67, "interface_dipole_eV": -0.42}, "standard_errors": {}, "definitions": {"electron_barrier_eV": "The substrate's conduction edge less the Fermi level.", "hole_barrier_eV": "The Fermi level less the substrate's valence edge.", "work_of_separation_J_per_m2": "The energy to part the interface into two relaxed slabs, with the film still strained.", "shortest_distance_across_A": "The shortest distance between an atom of the substrate and one of the film.", "interface_dipole_eV": "How far joining raises the film's levels against the substrate's, from where a common vacuum level puts them."}, "search": ["the learned potential PET-MAD, with D3's dispersion, relaxed 30 placings of 3 pairs of endings, and has a work of separation of 2.89 J/m² for this one", "Te ends, before relaxing and in one cell of its face, in Te, Te at 1.0 Å, Te at 2.1 Å", "NbAu₂ ends, before relaxing and in one cell of its face, in Nb, Au at 1.3 Å, Au at 2.7 Å"], "other_endings": ["in the same DFT with NbAu₂ ending in Au, Nb at 1.3 Å, Au at 2.7 Å, which ranks 0.85 J/m² behind: electron barrier 0.32 eV, hole barrier 0.09 eV, dipole +0.34 eV and work of separation 1.84 J/m², with a bare work function of 4.95 eV for NbAu₂ and Nb–Te nearest across (its joined cell's furthest atom, of Te, moved 2.37 Å; less sure, for a rearranged joined cell, a rearranged bare slab and the start of a reaction or of mixing)"], "bonding": "shortest distance across 2.67 Å (Nb–Te, the film's atom first); contacts within 1.17 times their covalent radii and 0.7 Å of both atoms' shortest: Nb–Te 19.6 per nm² at 2.67–3.42 Å, Au–Te 3.8 per nm² at 2.70–2.73 Å", "structure": {"cell_A": [[4.467, 5.95, 0.0], [-13.4, 11.901, 0.0], [0.0, 0.0, 48.0]], "symbols": "Te Te Te Te Te Te Te Te Te Te Te Te Te Te Te Te Te Te Te Te Te Te Te Te Te Te Te Te Te Te Te Te Te Te Te Te Te Te Te Te Te Te Te Te Te Te Te Te Te Te Te Te Te Te Te Te Te Te Te Te Te Te Te Te Te Te Te Te Te Te Te Te Te Te Te Te Te Te Te Te Te Te Te Te Te Te Te Te Te Te Au Au Nb Au Au Nb Au Au Nb Au Au Nb Au Au Nb Au Au Nb Au Au Nb Au Au Nb Au Au Nb Au Au Nb Au Au Nb Au Au Nb Au Au Nb Au Au Nb Au Au Nb Au Au Nb Au Au Nb Au Au Nb Au Au Nb Au Au Nb Au Au Nb Au Au Nb Au Au Nb Au Au Nb Au Au Nb Au Au Nb Au Au Nb Au Au Nb Au Au Nb Au Au Nb", "substrate_atoms": 90, "positions_from_the_learned_potential_A": [[-6.18, 11.79, 7.12], [-7.86, 13.8, 8.03], [-10.58, 9.83, 9.14], [-8.36, 11.89, 11.04], [-5.65, 13.88, 12.05], [-8.34, 15.87, 13.08], [-6.11, 11.9, 14.89], [-7.88, 13.88, 15.92], [-10.57, 9.92, 16.95], [-8.34, 11.9, 18.76], [-5.65, 13.88, 19.79], [-8.34, 15.87, 20.81], [-6.11, 11.9, 22.63], [-7.88, 13.88, 23.66], [-10.09, 10.44, 24.94], [-8.81, 12.82, 26.02], [-5.1, 14.43, 29.14], [-8.2, 16.05, 28.15], [-1.72, 5.84, 7.12], [-3.4, 7.85, 8.03], [-1.65, 9.83, 9.14], [-3.89, 5.94, 11.04], [-1.18, 7.93, 12.05], [-3.87, 9.92, 13.08], [-1.64, 5.95, 14.89], [-3.42, 7.93, 15.92], [-1.64, 9.92, 16.95], [-3.87, 5.95, 18.76], [-1.18, 7.93, 19.79], [-3.87, 9.92, 20.81], [-1.64, 5.95, 22.63], [-3.42, 7.93, 23.66], [-1.25, 10.42, 24.93], [-4.1, 6.65, 25.99], [-0.83, 8.45, 28.12], [-3.7, 10.59, 29.02], [-6.18, 5.84, 7.12], [-7.86, 7.85, 8.03], [-6.12, 9.83, 9.14], [-3.89, 11.89, 11.04], [-5.65, 7.93, 12.05], [-8.34, 9.92, 13.08], [-6.11, 5.95, 14.89], [-7.88, 7.93, 15.92], [-6.11, 9.92, 16.95], [-3.87, 11.9, 18.76], [-5.65, 7.93, 19.79], [-8.34, 9.92, 20.81], [-6.11, 5.95, 22.63], [-7.88, 7.93, 23.66], [-5.69, 10.44, 24.91], [-4.27, 12.7, 25.99], [-6.08, 7.82, 28.4], [-7.12, 11.1, 28.36], [-10.65, 11.79, 7.12], [1.07, 1.9, 8.03], [2.82, 3.88, 9.14], [-12.83, 11.89, 11.04], [-10.12, 13.88, 12.05], [0.59, 3.97, 13.08], [-10.57, 11.9, 14.89], [1.05, 1.98, 15.92], [2.83, 3.97, 16.95], [-12.81, 11.9, 18.76], [-10.12, 13.88, 19.79], [0.59, 3.97, 20.81], [-10.57, 11.9, 22.63], [1.05, 1.98, 23.66], [3.2, 4.42, 24.92], [0.25, 0.64, 26.08], [-10.35, 13.06, 29.08], [0.31, 3.71, 28.08], [2.75, 5.84, 7.12], [1.07, 7.85, 8.03], [-1.65, 3.88, 9.14], [0.57, 5.94, 11.04], [-1.18, 1.98, 12.05], [-3.87, 3.97, 13.08], [2.83, 5.95, 14.89], [1.05, 7.93, 15.92], [-1.64, 3.97, 16.95], [0.59, 5.95, 18.76], [-1.18, 1.98, 19.79], [-3.87, 3.97, 20.81], [2.83, 5.95, 22.63], [1.05, 7.93, 23.66], [-1.56, 4.0, 24.67], [0.23, 6.18, 26.48], [2.5, 6.82, 29.14], [-3.01, 5.39, 29.12], [-7.94, 16.53, 40.88], [0.54, 1.06, 39.61], [-11.07, 10.89, 38.35], [0.53, 1.07, 36.94], [0.09, 3.45, 35.74], [-11.53, 13.28, 34.36], [-7.97, 16.52, 33.05], [0.52, 1.08, 31.59], [-11.23, 10.75, 30.47], [-9.72, 11.18, 40.88], [-10.18, 13.56, 39.61], [-8.39, 11.48, 38.35], [-10.19, 13.56, 36.94], [2.77, 4.04, 35.74], [-8.85, 13.86, 34.34], [-9.79, 11.22, 33.09], [-10.2, 13.62, 31.76], [-8.46, 11.49, 30.62], [2.78, 4.04, 40.88], [2.33, 6.42, 39.61], [-9.29, 16.25, 38.35], [2.32, 6.42, 36.94], [-2.59, 2.85, 35.74], [-0.81, 0.77, 34.38], [2.76, 4.05, 33.12], [2.31, 6.43, 31.84], [-9.35, 16.36, 30.57], [-2.58, 2.85, 40.88], [-3.03, 5.23, 39.61], [-1.25, 3.15, 38.35], [-3.04, 5.23, 36.94], [-3.48, 7.61, 35.74], [-1.7, 5.53, 34.38], [-2.56, 2.85, 33.09], [-3.0, 5.22, 31.86], [-1.14, 3.3, 30.47], [0.1, 3.44, 40.88], [-0.35, 5.82, 39.61], [1.43, 3.75, 38.35], [-0.36, 5.83, 36.94], [-0.8, 8.21, 35.74], [0.98, 6.14, 34.37], [0.09, 3.49, 33.05], [-0.33, 5.87, 31.54], [1.43, 3.74, 30.56], [-0.79, 8.2, 40.88], [-1.25, 10.58, 39.61], [0.54, 8.51, 38.35], [-1.26, 10.59, 36.94], [-6.16, 7.02, 35.74], [-4.38, 4.93, 34.36], [-0.77, 8.22, 33.04], [-1.24, 10.59, 31.58], [0.54, 8.53, 30.52], [-6.15, 7.01, 40.88], [-6.61, 9.39, 39.61], [-4.82, 7.32, 38.35], [-6.62, 9.4, 36.94], [-7.06, 11.78, 35.74], [-5.26, 9.7, 34.32], [-6.15, 7.01, 33.07], [-6.61, 9.4, 31.62], [-4.77, 7.22, 30.64], [-3.47, 7.61, 40.88], [-3.93, 9.99, 39.61], [-2.14, 7.91, 38.35], [-3.94, 9.99, 36.94], [-4.38, 12.37, 35.74], [-2.6, 10.28, 34.34], [-3.44, 7.63, 33.1], [-3.93, 9.91, 31.66], [-2.04, 7.87, 30.52], [-4.36, 12.37, 40.88], [-9.29, 8.8, 39.61], [-7.5, 6.72, 38.35], [-9.3, 8.8, 36.94], [-9.74, 11.18, 35.74], [-7.96, 9.09, 34.35], [-4.37, 12.31, 33.06], [-9.28, 8.83, 31.83], [-7.45, 6.81, 30.58], [-7.04, 11.77, 40.88], [-7.5, 14.15, 39.61], [-5.71, 12.08, 38.35], [-7.51, 14.16, 36.94], [-7.95, 16.54, 35.74], [-6.16, 14.45, 34.37], [-7.07, 11.77, 33.07], [-7.53, 14.12, 31.58], [-5.78, 12.06, 30.56]], "relaxed_positions_A": [[-6.18, 11.79, 7.12], [-7.86, 13.8, 8.03], [-10.58, 9.83, 9.14], [-8.36, 11.89, 11.04], [-5.65, 13.88, 12.05], [-8.34, 15.87, 13.08], [-6.11, 11.9, 14.89], [-7.88, 13.88, 15.92], [-10.57, 9.92, 16.95], [-8.34, 11.9, 18.76], [-5.65, 13.88, 19.79], [-8.34, 15.87, 20.81], [-6.11, 11.9, 22.63], [-7.88, 13.88, 23.66], [-10.26, 10.25, 24.78], [-8.7, 12.69, 25.93], [-4.91, 14.54, 29.1], [-8.13, 16.03, 28.15], [-1.72, 5.84, 7.12], [-3.4, 7.85, 8.03], [-1.65, 9.83, 9.14], [-3.89, 5.94, 11.04], [-1.18, 7.93, 12.05], [-3.87, 9.92, 13.08], [-1.64, 5.95, 14.89], [-3.42, 7.93, 15.92], [-1.64, 9.92, 16.95], [-3.87, 5.95, 18.76], [-1.18, 7.93, 19.79], [-3.87, 9.92, 20.81], [-1.64, 5.95, 22.63], [-3.42, 7.93, 23.66], [-1.34, 10.32, 24.82], [-3.95, 6.56, 25.92], [-0.73, 8.41, 28.08], [-3.61, 10.49, 29.07], [-6.18, 5.84, 7.12], [-7.86, 7.85, 8.03], [-6.12, 9.83, 9.14], [-3.89, 11.89, 11.04], [-5.65, 7.93, 12.05], [-8.34, 9.92, 13.08], [-6.11, 5.95, 14.89], [-7.88, 7.93, 15.92], [-6.11, 9.92, 16.95], [-3.87, 11.9, 18.76], [-5.65, 7.93, 19.79], [-8.34, 9.92, 20.81], [-6.11, 5.95, 22.63], [-7.88, 7.93, 23.66], [-5.8, 10.34, 24.82], [-4.19, 12.62, 25.92], [-6.03, 7.78, 28.27], [-6.97, 11.29, 28.28], [-10.65, 11.79, 7.12], [1.07, 1.9, 8.03], [2.82, 3.88, 9.14], [-12.83, 11.89, 11.04], [-10.12, 13.88, 12.05], [0.59, 3.97, 13.08], [-10.57, 11.9, 14.89], [1.05, 1.98, 15.92], [2.83, 3.97, 16.95], [-12.81, 11.9, 18.76], [-10.12, 13.88, 19.79], [0.59, 3.97, 20.81], [-10.57, 11.9, 22.63], [1.05, 1.98, 23.66], [3.13, 4.34, 24.84], [0.43, 0.57, 25.97], [-10.34, 13.03, 29.09], [0.36, 3.74, 28.06], [2.75, 5.84, 7.12], [1.07, 7.85, 8.03], [-1.65, 3.88, 9.14], [0.57, 5.94, 11.04], [-1.18, 1.98, 12.05], [-3.87, 3.97, 13.08], [2.83, 5.95, 14.89], [1.05, 7.93, 15.92], [-1.64, 3.97, 16.95], [0.59, 5.95, 18.76], [-1.18, 1.98, 19.79], [-3.87, 3.97, 20.81], [2.83, 5.95, 22.63], [1.05, 7.93, 23.66], [-1.56, 4.02, 24.62], [0.38, 6.14, 26.45], [2.6, 6.92, 29.11], [-2.95, 5.44, 29.09], [-7.88, 16.57, 40.88], [0.6, 1.1, 39.61], [-11.02, 10.93, 38.35], [0.59, 1.11, 36.95], [0.15, 3.49, 35.74], [-11.48, 13.29, 34.34], [-7.91, 16.57, 33.05], [0.59, 1.11, 31.65], [-11.14, 10.73, 30.47], [-9.67, 11.22, 40.88], [-10.12, 13.6, 39.61], [-8.34, 11.52, 38.35], [-10.13, 13.6, 36.95], [2.83, 4.08, 35.74], [-8.78, 13.9, 34.34], [-9.72, 11.25, 33.07], [-10.14, 13.65, 31.74], [-8.36, 11.52, 30.57], [2.84, 4.08, 40.88], [2.38, 6.46, 39.61], [-9.23, 16.29, 38.35], [2.38, 6.46, 36.95], [-2.53, 2.89, 35.74], [-0.73, 0.83, 34.35], [2.82, 4.09, 33.1], [2.38, 6.46, 31.79], [-9.29, 16.37, 30.54], [-2.52, 2.89, 40.88], [-2.98, 5.27, 39.61], [-1.19, 3.19, 38.35], [-2.98, 5.27, 36.95], [-3.43, 7.65, 35.74], [-1.64, 5.58, 34.35], [-2.51, 2.89, 33.07], [-2.97, 5.26, 31.81], [-1.09, 3.38, 30.46], [0.16, 3.48, 40.88], [-0.3, 5.86, 39.61], [1.49, 3.79, 38.35], [-0.3, 5.87, 36.95], [-0.75, 8.25, 35.74], [1.03, 6.17, 34.34], [0.15, 3.5, 33.05], [-0.29, 5.9, 31.64], [1.49, 3.79, 30.55], [-0.73, 8.24, 40.88], [-1.19, 10.62, 39.61], [0.6, 8.55, 38.35], [-1.2, 10.63, 36.95], [-6.11, 7.06, 35.74], [-4.34, 4.97, 34.36], [-0.73, 8.27, 33.04], [-1.19, 10.63, 31.64], [0.6, 8.5, 30.5], [-6.09, 7.05, 40.88], [-6.55, 9.43, 39.61], [-4.76, 7.36, 38.35], [-6.56, 9.44, 36.95], [-7.0, 11.82, 35.74], [-5.23, 9.74, 34.34], [-6.09, 7.05, 33.07], [-6.54, 9.45, 31.69], [-4.74, 7.28, 30.56], [-3.41, 7.65, 40.88], [-3.87, 10.03, 39.61], [-2.08, 7.95, 38.35], [-3.88, 10.03, 36.95], [-4.32, 12.41, 35.74], [-2.52, 10.33, 34.34], [-3.4, 7.66, 33.09], [-3.87, 9.98, 31.71], [-2.02, 7.91, 30.47], [-4.31, 12.41, 40.88], [-9.23, 8.84, 39.61], [-7.44, 6.76, 38.35], [-9.24, 8.84, 36.95], [-9.68, 11.22, 35.74], [-7.88, 9.14, 34.36], [-4.31, 12.38, 33.06], [-9.22, 8.85, 31.81], [-7.38, 6.84, 30.51], [-6.99, 11.81, 40.88], [-7.44, 14.19, 39.61], [-5.66, 12.12, 38.35], [-7.45, 14.2, 36.95], [-7.89, 16.58, 35.74], [-6.12, 14.49, 34.35], [-7.01, 11.82, 33.07], [-7.46, 14.16, 31.65], [-5.69, 12.16, 30.53]], "largest_force_eV_per_A": 0.084}, "notes_on_the_results": {"warnings": ["The joined cell has rearranged, moving an atom of Te in Te by 2.0 Å, and another search could end elsewhere.", "The crystals have begun to react or mix, and the values include that. These atoms have lost at least half of their shortest bonds to their own crystal, and are bonded to the other: 2 Te of Te (from Te to Au)."]}, "run_times": ["structure search with the learned potential PET-MAD and D3 (180 atoms): 477 s on 16 vCPUs (AMD EPYC).", "r²SCAN+rVV10 potentials and edges of a bulk crystal in our DFT code (3 atoms): 4 s on 16 vCPUs (AMD EPYC).", "HSE06 band edges of a bulk crystal in our DFT code (3 atoms): 7 s on 16 vCPUs (AMD EPYC).", "r²SCAN+rVV10 relaxation of a slab in our DFT code, 5 runs (90 to 180 atoms): 237 to 2,843 s each on 16 vCPUs (AMD EPYC).", "r²SCAN+rVV10 single point of a slab in our DFT code, 5 runs (90 to 180 atoms): 117 to 511 s each on 16 vCPUs (AMD EPYC, Intel Xeon)."]}